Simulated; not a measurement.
{"formula": "Cs2TaSBr5", "space_group": "I4mm", "property": "band gap", "method": {"name": "HSE06, without phonons or spin–orbit coupling, but for the values that name the coupling", "program": "dft", "known_error": "We have no test on such crystals, and in our tests on other compounds of early transition metals HSE06 was usually wider than the measured gap, mostly an edge of absorption, by 0.4 to 1.0 eV."}, "notes": ["The change that spin–orbit coupling makes to the gap is from HSE06 made self-consistent with it.", "Coordinates of k are in the reciprocal axes of the conventional cell."], "values": {"band_gap_eV": 2.82, "gap_type": "indirect", "valence_top_at": "Γ", "conduction_bottom_at": "zone-boundary point k = (0, 0, 1)", "least_direct_gap_eV": 2.87, "least_direct_gap_at": "Γ", "band_gap_with_spin_orbit_eV": 2.73, "least_direct_gap_with_spin_orbit_eV": 2.78}, "structure": {"cell": {"a": 7.419, "c": 10.867}, "sites": [["Cs", "4b", 0, 0.5, 0], ["Ta", "2a", 0, 0, 0.2256], ["S", "2a", 0, 0, 0.0237], ["Br", "2a", 0, 0, 0.4817], ["Br", "8c", 0.243, 0.243, 0.2513]], "relaxed_in": "r²SCAN+rVV10", "starting_structure": "a guess, made by putting other elements into another crystal's structure, and relaxing or resizing it with learned potentials"}, "ground_state": {"method": "r²SCAN+rVV10", "program": "dft", "energy_above_hull_meV_per_atom": 0, "band_gap_eV": 2.06, "band_gap_with_spin_orbit_eV": 1.97, "magnetic_order": "none"}, "run_times": {"this_property": ["HSE06 single point with band energies (9 atoms, 3×3×3 k-mesh, bands at 5 k-points): 20 s on 16 vCPUs (Intel Xeon).", "HSE06 single point (9 atoms, 16 k-points): 8 s on 16 vCPUs (Intel Xeon).", "HSE06+SOC single point (9 atoms, 16 k-points): 59 s on 16 vCPUs (Intel Xeon).", "Together these used 23 vCPU-minutes."]}}